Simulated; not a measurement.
{"formula": "Ca3WN4", "space_group": "Pnma", "property": "orbital make-up of the electronic states", "method": {"name": "r²SCAN, with Löwdin's projections of the states", "program": "our DFT code", "known_error": "In our tests on 61 crystals, our DFT code and VASP agreed within 0.05 eV on a centre and 1 point on a share nine times in ten, but another choice of orbitals often changes a share by 10 to 60% of itself, and typically moves a centre by 0.1 eV, or by 0.3 for an early metal's d and 0.7 for a metal's p."}, "notes": ["Our DFT code projects the states on free atoms' orbitals, made orthogonal by Löwdin's method, and our own script averages over energy, so counts and shares are approximate.", "A shell's centre is the mean energy of the middle 80% of its filled states, over all its element's atoms, and its marks are the means around their 10% and 90% points. Its count includes its share of the bonds, so a formally empty shell has one too.", "What a shell has below the lowest energy that is counted, as in the 2s bands of N, O and F, is left out, so its count can be short.", "Energies are from the valence-band top, and states are counted down to −12 eV. A shell may have gaps between its marks, so its centre is a mean and needn't be a level. Weight in a distant band can pull a mark far out, and the centre too.", "The shares of the highest filled and the lowest empty state are means over any states that are degenerate with them. Those within 0.3 eV can differ, since a flatter band nearby can outweigh that state.", "The rest of the states lies in shells that aren't named, such as most elements' outer s, or in no orbital, as between the atoms. Most metals' empty p shells aren't projected on, so their neighbours' counts and shares take in part of that weight.", "The empty d shell of Ca is projected on for the shares, and not for the counts.", "The d shell of Ca is wide enough to take in part of the neighbours' states, so its weight in the filled states can be too high.", "These states are calculated without spin–orbit coupling, which would split W 5d.", "The remaining notes are on the crystal's structure and ground state.", "The gap in r²SCAN is typically 20 to 30% too narrow, by our tests."], "caution": "The crystal's structure or ground state is in some doubt; see the notes after the results.", "values": {"filled_shells": {"W 5d": {"electrons_per_atom": 3.6, "centre_eV": -3.17, "lower_mark_eV": -3.7, "upper_mark_eV": -2.5}, "N 2p": {"electrons_per_atom": 4.5, "centre_eV": -1.78, "lower_mark_eV": -3.5, "upper_mark_eV": -0.4}}, "shares_within_0.3_eV_of_the_valence_band_top_percent": {"N 2p": 88, "Ca 3d": 8, "W 5d": 1, "the rest": 3}, "shares_within_0.3_eV_of_the_conduction_band_bottom_percent": {"Ca 3d": 63, "W 5d": 20, "N 2p": 12, "the rest": 6}, "shares_of_the_highest_filled_state_percent": {"N 2p": 90, "Ca 3d": 6, "W 5d": 1, "the rest": 4}, "shares_of_the_lowest_empty_state_percent": {"Ca 3d": 69, "W 5d": 16, "N 2p": 9, "the rest": 7}}, "structure": {"cell": {"a": 5.357, "b": 8.753, "c": 10.567}, "sites": [["Ca", "4c", 0.2332, 0.25, -0.144], ["Ca", "8d", 0.2265, 0.4695, 0.1408], ["W", "4c", 0.1915, 0.25, 0.4445], ["N", "4c", 0.2634, 0.25, 0.6229], ["N", "4c", 0.3526, 0.25, 0.0573], ["N", "8d", 0.2233, 0.5594, 0.8712]], "relaxed_in": "r²SCAN", "starting_structure": "a guess, made by putting other elements into a known structure and scaling its cell"}, "ground_state": {"method": "r²SCAN", "program": "our DFT code", "energy_above_hull_meV_per_atom": 0, "magnetic_order": "none"}, "notes_on_the_results": {"notes": ["The remaining notes are on the crystal's structure and ground state.", "The crystal's relaxation moved far from the starting structure."]}, "run_times": {"this_property": ["Our DFT code, r²SCAN single point with density of states, 2 runs (32 atoms, 45 k-points, 462-point k-mesh for the density of states): 89 s to 2.5 min each on 16 vCPUs (Intel Xeon).", "Of these, the runs added for the analysis of the shells (methods run: r²SCAN) used 24 vCPU-minutes.", "Of these, the runs added for the analysis of the band edges (methods run: r²SCAN) used 40 vCPU-minutes.", "A calculation may also rest on runs that weren't added for it."]}}